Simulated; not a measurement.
{"material": "amorphous Si₆₆La₂₂Al₁₂ oxynitride with 36% N", "family": "silicate, aluminate and oxynitride glasses", "design": {"Al": 12, "Mg": 0, "Sr": 0, "La": 22, "Y": 0, "Sc": 0, "Ta": 0, "Ti": 0, "nitrogen": 36}, "nominal_atomic_percent": {"Si": 25.87, "La": 8.62, "Al": 4.7, "O": 38.91, "N": 21.89}, "method": "One small cell of this glass, which a learned potential quenched from the melt. r²SCAN in the DFT code relaxed the atoms without spin, in a cell whose volume the potential had set, and HSE06 was run on the result. A gap lies between a cell's highest filled and lowest empty levels at Γ, so tail and defect states count. The formation energy is from the elements' crystals and O₂ and N₂ molecules, with no correction. The quench is many orders of magnitude faster than any real melt's, and the glass has no hydrogen or pores, so a deposited film may be denser or lighter. This composition may crystallise, unmix or lose nitrogen when it is really melted.", "check_against_measurements": "None of these values has been checked against measurements.", "atoms_in_the_cell": {"Al": 4, "La": 7, "N": 17, "O": 31, "Si": 20}, "shows_crystalline_order": false, "formation_energy_ev_per_atom": -2.427, "r2scan_gap_ev": 3.054, "hse06_gap_ev": 4.064, "relaxation": {"converged": true, "steps": 7, "energy_change_ev": -0.14, "largest_force_left_ev_per_angstrom": 0.056}, "structure_from_the_learned_potential": {"cubic_cell_side_angstrom": 10.17, "positions_angstrom": {"Al": [[3.228, 2.945, 9.702], [4.381, 10.037, 0.274], [9.781, 9.16, 7.018], [1.806, 9.167, 1.92]], "La": [[9.513, 4.426, 4.139], [2.174, 0.439, 5.317], [6.911, 7.482, 9.243], [7.914, 3.882, 8.135], [1.335, 5.459, 7.262], [3.686, 3.962, 3.942], [4.634, 7.86, 3.26]], "N": [[0.962, 8.836, 0.311], [3.742, 4.303, 8.357], [6.324, 1.253, 2.291], [8.59, 0.136, 0.992], [6.677, 6.338, 2.428], [6.496, 2.487, 6.903], [4.519, 1.743, 0.159], [8.741, 7.61, 1.051], [3.977, 1.746, 6.481], [7.27, 8.936, 3.212], [2.067, 2.337, 8.364], [10.169, 5.189, 1.765], [5.21, 6.007, 10.143], [9.999, 2.428, 1.415], [5.284, 5.038, 5.637], [4.754, 7.085, 7.625], [6.024, 0.34, 5.03]], "O": [[0.339, 0.684, 7.034], [0.27, 6.395, 9.476], [0.971, 8.063, 7.74], [2.406, 3.809, 5.966], [0.455, 8.773, 5.346], [1.676, 7.94, 3.216], [6.046, 9.305, 0.711], [5.567, 3.819, 1.634], [5.612, 9.852, 7.513], [1.263, 0.439, 2.805], [3.705, 9.185, 9.036], [0.872, 6.107, 5.064], [7.349, 2.436, 0.19], [3.915, 1.503, 3.643], [10.1, 3.495, 7.266], [6.145, 7.706, 5.314], [3.535, 9.279, 1.664], [8.158, 5.351, 9.939], [3.457, 8.972, 6.185], [2.668, 6.686, 9.18], [9.18, 7.102, 3.695], [1.436, 3.222, 3.019], [9.457, 1.877, 9.073], [4.146, 5.79, 2.515], [9.763, 1.991, 4.222], [8.211, 9.138, 6.114], [2.255, 3.825, 0.674], [5.951, 2.942, 4.238], [7.185, 6.167, 7.332], [7.879, 4.246, 5.582], [8.949, 8.963, 8.8]], "Si": [[5.854, 6.423, 6.412], [7.064, 9.129, 5.015], [1.354, 7.689, 9.274], [9.4, 6.037, 0.55], [6.35, 3.689, 5.657], [7.088, 9.987, 1.82], [0.518, 7.534, 4.316], [8.838, 1.725, 0.405], [7.938, 7.409, 2.609], [5.864, 2.338, 0.998], [0.43, 1.799, 2.896], [5.52, 1.41, 3.794], [0.476, 2.062, 7.917], [5.503, 5.481, 1.547], [4.285, 8.803, 7.56], [5.539, 1.105, 6.597], [3.209, 3.047, 7.214], [4.132, 5.92, 8.871], [9.416, 8.997, 0.214], [0.891, 3.816, 1.483]]}}, "structure_relaxed_by_dft": {"cubic_cell_side_angstrom": 10.17, "positions_angstrom": {"Al": [[3.211, 2.969, 9.681], [4.377, 10.035, 0.285], [9.785, 9.157, 7.039], [1.813, 9.142, 1.928]], "La": [[9.566, 4.373, 4.23], [2.16, 0.423, 5.315], [6.921, 7.484, 9.262], [7.846, 3.874, 8.151], [1.352, 5.4, 7.342], [3.677, 3.944, 3.931], [4.704, 7.838, 3.242]], "N": [[0.988, 8.863, 0.302], [3.739, 4.324, 8.309], [6.318, 1.246, 2.293], [8.586, 0.13, 0.985], [6.656, 6.398, 2.386], [6.473, 2.491, 6.86], [4.507, 1.755, 0.157], [8.786, 7.616, 1.087], [3.952, 1.733, 6.474], [7.3, 8.932, 3.226], [2.023, 2.435, 8.33], [10.128, 5.15, 1.793], [5.226, 5.98, 10.122], [10.001, 2.403, 1.408], [5.285, 5.059, 5.615], [4.794, 7.106, 7.628], [5.988, 0.332, 5.021]], "O": [[0.34, 0.68, 7.053], [0.314, 6.405, 9.532], [0.981, 8.037, 7.746], [2.381, 3.802, 5.933], [0.428, 8.768, 5.368], [1.622, 7.927, 3.222], [6.038, 9.292, 0.743], [5.605, 3.822, 1.624], [5.616, 9.871, 7.519], [1.273, 0.416, 2.798], [3.714, 9.204, 9.032], [0.894, 6.116, 5.11], [7.34, 2.432, 0.187], [3.899, 1.531, 3.617], [10.02, 3.477, 7.211], [6.151, 7.73, 5.321], [3.539, 9.264, 1.678], [8.187, 5.399, 9.92], [3.46, 8.98, 6.194], [2.69, 6.687, 9.176], [9.162, 7.066, 3.742], [1.443, 3.202, 2.989], [9.438, 1.898, 9.072], [4.161, 5.773, 2.489], [9.801, 1.948, 4.232], [8.202, 9.153, 6.139], [2.212, 3.859, 0.617], [5.92, 2.949, 4.22], [7.208, 6.171, 7.328], [7.853, 4.279, 5.561], [8.966, 8.944, 8.819]], "Si": [[5.883, 6.431, 6.4], [7.064, 9.149, 5.03], [1.383, 7.695, 9.283], [9.422, 6.037, 0.574], [6.34, 3.697, 5.623], [7.092, 9.981, 1.834], [0.502, 7.522, 4.353], [8.834, 1.721, 0.404], [7.968, 7.41, 2.625], [5.856, 2.332, 1.002], [0.442, 1.78, 2.885], [5.503, 1.406, 3.787], [0.44, 2.076, 7.901], [5.509, 5.474, 1.526], [4.301, 8.816, 7.563], [5.519, 1.107, 6.595], [3.197, 3.049, 7.174], [4.157, 5.93, 8.847], [9.44, 8.993, 0.224], [0.885, 3.812, 1.485]]}}, "run_times": ["a learned potential's quench at 7 K/ps in LAMMPS, 4 melts to a run, 4 runs (398 atoms): 3,497 to 3,609 s each on 4 vCPUs (Intel Xeon).", "a learned potential's quench of 6 small cells in LAMMPS (79 atoms): 204 s on 4 vCPUs (AMD EPYC).", "r²SCAN relaxation, 6 runs (79 to 82 atoms): 32 to 79 s each on 16 vCPUs (AMD EPYC, Intel Xeon).", "r²SCAN single point, 6 runs (79 to 82 atoms): 5 to 22 s each on 16 vCPUs (AMD EPYC, Intel Xeon).", "HSE06 single point, 6 runs (79 to 82 atoms): 11 to 44 s each on 16 vCPUs (AMD EPYC, Intel Xeon)."]}